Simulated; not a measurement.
{"property": "segregation of a dopant, solute or vacancy to a planar fault", "host": "Ru", "host_structure": "hcp", "fault": "top of the slip by 1/3[1 -1 0 0] on (0 0 0 1)", "guest": "Mo on a site of Ru", "series": ["Guests on sites of Ru at the top of the slip by 1/3[1 -1 0 0] on (0 0 0 1) in hcp Ru"], "definition": "A segregation energy is that of the cell with the guest at a site, less that with it at the reference, 9.7 Å from the fault's middle. A negative one means that the fault binds the guest. The crystal has slipped by 0.56 of the vector, where its energy is highest, so a negative one lowers the barrier to slip.", "method": "r²SCAN, with plane waves and PAW, in a fixed periodic cell of 120 sites, in which the faults lie 21 Å apart and the guest 9.4 Å from its images. The learned potential PET-MAD, which knows no charge, relaxed 15 starts, with the guest or its neighbours pushed off each site. r²SCAN relaxed every atom, from each ideal site, keeping each start's symmetry, with each atomic plane's centre held sideways. The plane waves faded out smoothly about a cutoff of 450 eV, with Gaussian smearing of 0.2 eV, and energies are taken to zero width. It was relaxed on 4×4×1 k-points, and its energy is on 7×7×2. The DFT code's search for lower electronic states ran on each final structure, on the coarser mesh, and included magnetic ones. PBEsol and RPBE repeated the main sites as single points on r²SCAN's structures, at 360 and 360 eV. The structures were scaled by 0.996 for PBEsol and 1.011 for RPBE, which brings the pure host to that functional's own volume. There is no spin–orbit coupling, and no vibration or temperature. Neighbours are listed out to 3.22 Å, or to 1.22 times the nearest one's distance if that is more.", "known_errors": "These segregation energies haven't been checked against measurements. Wider or longer cells, or denser k-meshes, moved the energies of ten substitutional solutes in nonmagnetic elemental metals by 0.005 eV (5%) on average, and at most by 0.02. Larger cells weren't tried in compounds. A search with three times the starts and no symmetry changed one of 13 cases drawn at random, none of them an interstitial, by over 0.01 eV. That was Ni in TiN, by 0.06, which can leave its site in several directions. A metal's expansion is an estimate, corrected by the finer mesh's stress and a guessed stiffness, and can differ by 0.05 Å from its relaxed structure's.", "doubts": ["Some of these results are doubtful; see the notes after them."], "segregation_energy_on_the_site_nearest_the_fault's_middle_eV": {"r2SCAN": -0.097, "PBEsol": -0.092, "RPBE": -0.071}, "agreement": "The methods agree on the sign. They span 0.026, or 30% of their mean size.", "sites": [{"height_ang": -1.15, "segregation_energy_eV": {"r2SCAN": -0.097, "PBEsol": -0.092, "RPBE": -0.071}, "r2SCAN": {"without_the_guest": {"neighbours_ang": "3 Ru at 2.618, 2 Ru at 2.673, 6 Ru at 2.704, 1 Ru at 3.219", "bader_charge_e": -0.02}, "neighbours_ang": "4 Ru at 2.658, 1 Ru at 2.684, 2 Ru at 2.701, 2 Ru at 2.720, 2 Ru at 2.729, 1 Ru at 3.176", "move_off_the_site_ang": 0.06, "bader_charge_e": 0.82, "segregation_on_the_coarser_mesh_eV": -0.085}}, {"height_ang": -3.25, "segregation_energy_eV": {"r2SCAN": -0.055, "PBEsol": -0.049, "RPBE": -0.05}, "r2SCAN": {"without_the_guest": {"neighbours_ang": "3 Ru at 2.618, 3 Ru at 2.633, 6 Ru at 2.704", "bader_charge_e": 0.02}, "neighbours_ang": "3 Ru at 2.619, 1 Ru at 2.657, 2 Ru at 2.662, 4 Ru at 2.711, 2 Ru at 2.714", "move_off_the_site_ang": 0.02, "bader_charge_e": 0.87, "segregation_on_the_coarser_mesh_eV": -0.042}}, {"height_ang": -5.37, "segregation_energy_eV": {"r2SCAN": 0.017}, "r2SCAN": {"without_the_guest": {"neighbours_ang": "3 Ru at 2.633, 3 Ru at 2.654, 6 Ru at 2.704", "bader_charge_e": 0.0}, "neighbours_ang": "3 Ru at 2.640, 3 Ru at 2.665, 6 Ru at 2.714", "move_off_the_site_ang": 0.0, "bader_charge_e": 0.84, "segregation_on_the_coarser_mesh_eV": 0.013}}, {"height_ang": -7.52, "segregation_energy_eV": {"r2SCAN": 0.03}, "r2SCAN": {"without_the_guest": {"neighbours_ang": "3 Ru at 2.643, 3 Ru at 2.654, 6 Ru at 2.704", "bader_charge_e": -0.01}, "neighbours_ang": "3 Ru at 2.649, 3 Ru at 2.667, 6 Ru at 2.714", "move_off_the_site_ang": 0.0, "bader_charge_e": 0.84, "segregation_on_the_coarser_mesh_eV": 0.022}}, {"height_ang": 9.65, "role": "the reference", "stands_at_eV": 0.0, "r2SCAN": {"without_the_guest": {"neighbours_ang": "3 Ru at 2.636, 3 Ru at 2.643, 6 Ru at 2.704", "bader_charge_e": 0.0}, "neighbours_ang": "3 Ru at 2.645, 3 Ru at 2.653, 6 Ru at 2.714", "move_off_the_site_ang": 0.0, "bader_charge_e": 0.85}}], "change_in_the_fault's_energy_for_each_percent_of_those_sites_mJ_per_m2": {"about": "It's an estimate for dilute guests spread at random, with no segregation. One part sums the energies on the 6 atomic planes of Ru nearest the fault, and is uncertain by about 4.6, from the reference alone. The other is from the fault's own stress, as each per cent changes the lattice by +0.047%, taken as alike along all axes.", "r2SCAN": -6.4, "its_parts": {"from_the_sites": -6.8, "from_the_lattice": 0.4}}, "relaxation_volume_at_the_reference_from_the_cell's_pressure_r2SCAN_ang3": 1.9, "clean_fault_r2SCAN": {"energy_mJ_per_m2": 1026, "expansion_along_the_normal_ang": 0.11, "volume_for_each_site_ang3": 13.57}, "perfect_crystal_r2SCAN": {"space_group": "P6_3/mmc (194)", "unstrained_cell_to_which_the_indices_refer": {"a_ang": 2.704, "b_ang": 2.704, "c_ang": 4.263, "alpha": 90.0, "beta": 90.0, "gamma": 120.0}, "bulk_modulus_at_fixed_shape_and_sites_GPa": 338}, "structures_r2SCAN": {"about": "The atoms are those nearest the guest, in Å from it, with z along the fault's normal.", "cell_ang": [[8.113, -4.684, 0.0], [0.0, 9.368, 0.0], [0.0, 0.874, 21.427]], "at_a_height_of_-1.15_ang": ["Mo 0.000 0.000 0.000", "Ru -1.385 0.091 2.266", "Ru 1.385 0.091 2.266", "Ru -1.347 -0.776 -2.158", "Ru 1.347 -0.776 -2.158", "Ru 0.000 1.571 -2.176", "Ru -1.342 -2.343 -0.056", "Ru 1.342 -2.343 -0.056", "Ru 1.372 2.348 -0.066", "Ru -1.372 2.348 -0.066", "Ru 2.728 0.007 -0.068", "Ru -2.728 0.007 -0.068", "Ru 0.000 -2.238 2.253", "Ru 0.000 2.428 2.228", "Ru 2.700 1.562 -2.161", "Ru 0.000 -3.119 -2.161", "Ru -2.700 1.562 -2.161", "Ru -2.704 -2.248 2.244", "Ru 2.704 -2.248 2.244", "Ru 0.000 0.003 -4.275", "Ru 2.708 2.443 2.248", "Ru -2.708 2.443 2.248", "Ru 0.000 0.878 4.349", "Ru 4.041 0.100 2.251", "Ru -4.041 0.100 2.251", "Ru -2.704 -3.121 -2.165", "Ru 2.704 -3.121 -2.165", "Ru -1.355 3.906 -2.169", "Ru 0.000 4.679 -0.066", "Ru -4.050 2.347 -0.062"], "at_the_reference": ["Mo 0.000 0.000 0.000", "Ru 1.358 0.784 2.130", "Ru 0.000 -1.569 2.130", "Ru -1.358 0.784 2.130", "Ru 1.358 0.785 -2.139", "Ru 0.000 -1.569 -2.140", "Ru -1.358 0.785 -2.139", "Ru 1.351 2.354 0.000", "Ru 2.714 -0.007 0.001", "Ru -1.363 -2.347 0.000", "Ru 1.363 -2.347 0.000", "Ru -2.714 -0.007 0.001", "Ru -1.351 2.354 0.000", "Ru -2.703 -1.560 2.124", "Ru 2.703 -1.560 2.124", "Ru 0.000 3.122 2.124", "Ru -2.702 -1.560 -2.133", "Ru 2.702 -1.560 -2.133", "Ru 0.000 3.121 -2.133", "Ru 0.000 0.000 4.249", "Ru 0.000 0.000 -4.269", "Ru 2.705 3.122 2.126", "Ru 4.056 0.782 2.127", "Ru 1.351 -3.903 2.127", "Ru -4.056 0.782 2.127", "Ru -2.705 3.122 2.126", "Ru 4.056 0.782 -2.136", "Ru -1.351 -3.904 -2.136", "Ru 1.351 -3.904 -2.136", "Ru -4.056 0.782 -2.136"]}, "notes_on_the_results": {"doubts": ["The two farthest sites differ by 0.030 eV, or 31% of the largest energy near the fault, so the reference is that uncertain."]}, "run_times": ["r²SCAN relaxation of the perfect crystal, in the DFT code (2 atoms): 19 s on 8 vCPUs (AMD EPYC).", "r²SCAN single points of the perfect crystal, in the DFT code (10 atoms): 38 s on 8 vCPUs (AMD EPYC).", "r²SCAN relaxations and single points along a slip, in the DFT code, 2 runs (10 atoms): 110 to 1,107 s each on 16 vCPUs (AMD EPYC).", "a search of a guest's sites and forms on the learned potential PET-MAD (120 atoms): 80 s on 16 vCPUs (AMD EPYC).", "r²SCAN runs of the wide cell without a guest, in the DFT code, 2 runs (120 atoms): 142 to 1,197 s each on 16 vCPUs (AMD EPYC).", "r²SCAN relaxation and single point of a guest at one site, in the DFT code, 5 runs (120 atoms): 2,609 to 2,899 s each on 16 vCPUs (AMD EPYC, Intel Xeon).", "PBEsol search for the perfect crystal's volume, in the DFT code (2 atoms): 7 s on 8 vCPUs (AMD EPYC).", "PBEsol single points on r²SCAN's structures, in the DFT code, 3 runs (120 atoms): 872 to 1,362 s each on 16 vCPUs (AMD EPYC).", "RPBE search for the perfect crystal's volume, in the DFT code (2 atoms): 9 s on 8 vCPUs (AMD EPYC).", "RPBE single points on r²SCAN's structures, in the DFT code, 3 runs (120 atoms): 1,006 to 1,347 s each on 16 vCPUs (AMD EPYC)."]}